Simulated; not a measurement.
{"series": "Adsorption of MoO2Cl2 on bare HfO₂, beyond DFT", "what_changes": "its form and face", "about": "These values are gathered from the members' own records, and the series may have further members that aren't given here. A pair of members is compared in the methods that have both. The methods disagree on it if two put it in opposite orders, each by more than any stated margin, and it's otherwise too close to tell if one is within that margin. Signs are counted likewise. A percentage is null where the mean size is within the margin. Agreement between methods doesn't show that they're right.", "quantities": [{"quantity": "adsorption energy, in eV", "methods_and_checks": ["Plane-wave PAW DFT, with one adsorbate in a periodic slab's cell. A learned potential proposed the poses, r²SCAN+rVV10 relaxed the best, and the other functionals took its lowest structure, which they relaxed again on metals and left as it was elsewhere, so another form may be lower in them. Each value is for the lowest structure found in which the adsorbate stays whole, counted from the clean slab and the free adsorbate, and is negative for binding. A member that reacted in every start, or in effect in its lowest structure, is missing. Reactions weren't searched for and no barrier was calculated, so a member with no remark on a lower product may be only metastable too. Members can also differ in their cell, as each one's coverage shows, and unlike surfaces in their slab's thickness and in how fully they're ended. The methods beyond DFT are single points on r²SCAN+rVV10's structures. The RPA takes the whole slab and PBEsol's orbitals, and rSE adds renormalised single excitations. A CCSD(T)-corrected value is RPA+rSE's on the slab, or failing that r²SCAN+rVV10's, plus CCSD(T)'s difference from it on a capped cluster."], "members": [{"member": "bare monoclinic HfO₂(-111)", "note": "0.8 per nm²; Mo bonded to the surface's O at 1.86 Å; in r²SCAN+rVV10 its class is unchecked against measurements; in RPA+rSE its class is unchecked against measurements", "RPA+rSE": -3.25, "RPA": -2.79, "r²SCAN+rVV10": -3.07, "rev-vdW-DF2": -2.51, "RPBE-D3": -2.04, "HSE06-D3": -3.12, "ωB97M-V": -3.1}, {"member": "bare monoclinic HfO₂(001)", "note": "0.9 per nm²; O bonded to the surface's Hf at 2.03 Å, with 1 Mo–Cl bond much stretched, with 1 Hf–O bond of the slab opened; counted from a metastable form of the clean slab; the search also met a lower product of a reaction, at -4.39 eV in r²SCAN+rVV10; in r²SCAN+rVV10 its class is unchecked against measurements; its own record has a doubt; in RPA+rSE its class is unchecked against measurements", "RPA+rSE": -3.95, "RPA": -3.65, "r²SCAN+rVV10": -3.91, "rev-vdW-DF2": -3.29, "RPBE-D3": -2.84, "HSE06-D3": -4.04, "ωB97M-V": -3.91}], "agreement": {"margin": 0.05, "all methods": {"on_each_member's_sign": {"agree": 2, "disagree": 0}, "on_each_pair's_order": {"agree": 1, "disagree": 0}}, "RPA against RPA+rSE": {"on_each_member's_sign": {"agree": 2, "disagree": 0}, "on_each_pair's_order": {"agree": 1, "disagree": 0}, "mean_difference": 0.38, "mean_absolute_difference_as_percent_of_the_mean_size": 10.6, "mean_absolute_difference_in_changes_between_members_as_percent_of_their_mean_size": 22.9}, "r²SCAN+rVV10 against RPA+rSE": {"on_each_member's_sign": {"agree": 2, "disagree": 0}, "on_each_pair's_order": {"agree": 1, "disagree": 0}, "mean_difference": 0.11, "mean_absolute_difference_as_percent_of_the_mean_size": 3.1, "mean_absolute_difference_in_changes_between_members_as_percent_of_their_mean_size": 20.0}, "rev-vdW-DF2 against RPA+rSE": {"on_each_member's_sign": {"agree": 2, "disagree": 0}, "on_each_pair's_order": {"agree": 1, "disagree": 0}, "mean_difference": 0.7, "mean_absolute_difference_as_percent_of_the_mean_size": 19.4, "mean_absolute_difference_in_changes_between_members_as_percent_of_their_mean_size": 11.4}, "RPBE-D3 against RPA+rSE": {"on_each_member's_sign": {"agree": 2, "disagree": 0}, "on_each_pair's_order": {"agree": 1, "disagree": 0}, "mean_difference": 1.16, "mean_absolute_difference_as_percent_of_the_mean_size": 32.2, "mean_absolute_difference_in_changes_between_members_as_percent_of_their_mean_size": 14.3}, "HSE06-D3 against RPA+rSE": {"on_each_member's_sign": {"agree": 2, "disagree": 0}, "on_each_pair's_order": {"agree": 1, "disagree": 0}, "mean_difference": 0.02, "mean_absolute_difference_as_percent_of_the_mean_size": 3.1, "mean_absolute_difference_in_changes_between_members_as_percent_of_their_mean_size": 31.4}, "ωB97M-V against RPA+rSE": {"on_each_member's_sign": {"agree": 2, "disagree": 0}, "on_each_pair's_order": {"agree": 1, "disagree": 0}, "mean_difference": 0.095, "mean_absolute_difference_as_percent_of_the_mean_size": 2.6, "mean_absolute_difference_in_changes_between_members_as_percent_of_their_mean_size": 15.7}}}]}